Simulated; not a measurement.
{"series": "Adsorption of W(NtBu)2(NMe2)2 on the bare nonpolar faces of hexagonal semiconductors", "what_changes": "the compound", "about": "These values are gathered from the members' own records, and the series may have further members that aren't given here. A pair of members is compared in the methods that have both. The methods disagree on it if two put it in opposite orders, each by more than any stated margin, and it's otherwise too close to tell if one is within that margin. Signs are counted likewise. A percentage is null where the mean size is within the margin. Agreement between methods doesn't show that they're right.", "quantities": [{"quantity": "adsorption energy, in eV", "methods_and_checks": ["Plane-wave PAW DFT, with one adsorbate in a periodic slab's cell. A learned potential proposed the poses, r²SCAN+rVV10 relaxed the best, and the other functionals took its lowest structure, which they relaxed again on metals and left as it was elsewhere, so another form may be lower in them. Each value is for the lowest structure found in which the adsorbate stays whole, counted from the clean slab and the free adsorbate, and is negative for binding. A member that reacted in every start, or in effect in its lowest structure, is missing. Reactions weren't searched for and no barrier was calculated, so a member with no remark on a lower product may be only metastable too. Members can also differ in their cell, as each one's coverage shows, and unlike surfaces in their slab's thickness and in how fully they're ended."], "members": [{"member": "bare AlN(10-10)", "note": "0.6 per nm²; W bonded to the surface's N at 2.14 Å; the search also met a lower product of a reaction, at -5.21 eV in r²SCAN+rVV10; its class is unchecked against measurements", "r²SCAN+rVV10": -4.84, "rev-vdW-DF2": -4.31, "RPBE-D3": -4.4, "HSE06-D3": -5.25, "ωB97M-V": -5.23}, {"member": "bare GaN(10-10)", "note": "0.6 per nm²; W bonded to the surface's N at 2.15 Å; its class is unchecked against measurements", "r²SCAN+rVV10": -4.15, "rev-vdW-DF2": -3.52, "RPBE-D3": -3.67, "HSE06-D3": -4.49, "ωB97M-V": -4.51}, {"member": "bare wurtzite ZnO(10-10)", "note": "0.5 per nm²; W bonded to the surface's O at 2.11 Å; its class is unchecked against measurements", "r²SCAN+rVV10": -3.42, "rev-vdW-DF2": -2.79, "RPBE-D3": -3.33, "HSE06-D3": -3.48, "ωB97M-V": -3.56}], "agreement": {"margin": 0.05, "all methods": {"on_each_member's_sign": {"agree": 3, "disagree": 0}, "on_each_pair's_order": {"agree": 3, "disagree": 0}}, "rev-vdW-DF2 against r²SCAN+rVV10": {"on_each_member's_sign": {"agree": 3, "disagree": 0}, "on_each_pair's_order": {"agree": 3, "disagree": 0}, "mean_difference": 0.597, "mean_absolute_difference_as_percent_of_the_mean_size": 14.4, "mean_absolute_difference_in_changes_between_members_as_percent_of_their_mean_size": 7.0}, "RPBE-D3 against r²SCAN+rVV10": {"on_each_member's_sign": {"agree": 3, "disagree": 0}, "on_each_pair's_order": {"agree": 3, "disagree": 0}, "mean_difference": 0.337, "mean_absolute_difference_as_percent_of_the_mean_size": 8.1, "mean_absolute_difference_in_changes_between_members_as_percent_of_their_mean_size": 27.5}, "HSE06-D3 against r²SCAN+rVV10": {"on_each_member's_sign": {"agree": 3, "disagree": 0}, "on_each_pair's_order": {"agree": 3, "disagree": 0}, "mean_difference": -0.27, "mean_absolute_difference_as_percent_of_the_mean_size": 6.5, "mean_absolute_difference_in_changes_between_members_as_percent_of_their_mean_size": 24.6}, "ωB97M-V against r²SCAN+rVV10": {"on_each_member's_sign": {"agree": 3, "disagree": 0}, "on_each_pair's_order": {"agree": 3, "disagree": 0}, "mean_difference": -0.297, "mean_absolute_difference_as_percent_of_the_mean_size": 7.2, "mean_absolute_difference_in_changes_between_members_as_percent_of_their_mean_size": 17.6}}}]}